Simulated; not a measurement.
{"series": "Selective deposition: Mo(NMe₂)₄ [tetrakis(dimethylamido)molybdenum] on a layer of each inhibitor on amorphous Al₂O₃ with 7.2 OH per nm²", "what_changes": "the inhibitor", "about": "These values are gathered from the members' own records, and the series may have further members that aren't given here. A pair of members is compared in the methods that have both. The methods disagree on it if two put it in opposite orders, each by more than any stated margin, and it's otherwise too close to tell if one is within that margin. Signs are counted likewise. A percentage is null where the mean size is within the margin. Agreement between methods doesn't show that they're right.", "quantities": [{"quantity": "the whole precursor's adsorption energy on the full layer, in eV", "methods_and_checks": ["Plane-wave PAW DFT on slabs in the DFT code. Learned potentials proposed the structures, r²SCAN+rVV10 converged them, and any other method is a single point on those. Energies have no zero-point terms. Each member has the fastest of its searched reactions, by transition-state theory at 250 °C and 10 Pa, so the sort can change along the series. A product can fall back until its by-product leaves, or until a further step uses it up, which is assumed to take a second. An H atom that splits off an arriving molecule on a metal is assumed not to return. The layer is one packing in a small periodic cell, on an ideal slab, and a missing molecule repeats in every cell. A real layer has a range of gaps, and boundaries and dirt, and can spread aside to make room. A co-reactant can also change it, as by hydrolysing a silane's remaining ligands. So these numbers don't say whether a real film grows. No barrier in a layer has been checked against a measurement. Forty cases on layers were searched again, from another seed and with twice the effort. In r²SCAN+rVV10, 76 bound states moved by 0.06 eV on average (5% of the binding), and three were lower by 0.2 to 0.9 eV. 126 reactions' tops moved by 0.15 eV (13% of their mean distance from the gas's level): 12 were lower by 0.2 to 1.3 eV, and 14 higher by 0.2 to 1.0. So the fastest rate at 250 °C moved over a hundredfold on 17 of 75 faces. Both searches share their potentials and their rules for sites, and can miss the same path. These are calculated steps on ideal slabs, and no forecast of whether or where a film grows, even where the methods agree. A rule that we built on such steps called 22 of 50 published cases of selective deposition rightly (44%), where always saying “no selectivity” gets 25."], "members": [{"member": "AcOH [acetic acid]", "r²SCAN+rVV10": -0.61, "rev-vdW-DF2": -0.53, "optB88-vdW": -0.83, "HSE06-D3(BJ)": -0.64}]}, {"quantity": "the energy of the fastest reaction's top on the full layer, from the reactants, in eV", "methods_and_checks": ["Plane-wave PAW DFT on slabs in the DFT code. Learned potentials proposed the structures, r²SCAN+rVV10 converged them, and any other method is a single point on those. Energies have no zero-point terms. Each member has the fastest of its searched reactions, by transition-state theory at 250 °C and 10 Pa, so the sort can change along the series. A product can fall back until its by-product leaves, or until a further step uses it up, which is assumed to take a second. An H atom that splits off an arriving molecule on a metal is assumed not to return. The layer is one packing in a small periodic cell, on an ideal slab, and a missing molecule repeats in every cell. A real layer has a range of gaps, and boundaries and dirt, and can spread aside to make room. A co-reactant can also change it, as by hydrolysing a silane's remaining ligands. So these numbers don't say whether a real film grows. No barrier in a layer has been checked against a measurement. Forty cases on layers were searched again, from another seed and with twice the effort. In r²SCAN+rVV10, 76 bound states moved by 0.06 eV on average (5% of the binding), and three were lower by 0.2 to 0.9 eV. 126 reactions' tops moved by 0.15 eV (13% of their mean distance from the gas's level): 12 were lower by 0.2 to 1.3 eV, and 14 higher by 0.2 to 1.0. So the fastest rate at 250 °C moved over a hundredfold on 17 of 75 faces. Both searches share their potentials and their rules for sites, and can miss the same path. These are calculated steps on ideal slabs, and no forecast of whether or where a film grows, even where the methods agree. A rule that we built on such steps called 22 of 50 published cases of selective deposition rightly (44%), where always saying “no selectivity” gets 25."], "members": [{"member": "AcOH [acetic acid]", "note": "O–H* + Mo(NMe₂)₄ → O–Mo(NMe₂)₃* + HNMe₂. The single point of the reaction's top lies 0.06 eV below the run that made its structure, so the two are probably in different electronic states. Somewhere on its path inhibitors have moved across the face, with no barrier calculated for that. Somewhere on its path other bonds changed too, or an inhibitor was pushed up.", "r²SCAN+rVV10": 2.04, "rev-vdW-DF2": 2.27, "optB88-vdW": 1.83, "HSE06-D3(BJ)": 2.36}]}, {"quantity": "the whole precursor's adsorption energy on the layer with one molecule missing, in eV", "methods_and_checks": ["Plane-wave PAW DFT on slabs in the DFT code. Learned potentials proposed the structures, r²SCAN+rVV10 converged them, and any other method is a single point on those. Energies have no zero-point terms. Each member has the fastest of its searched reactions, by transition-state theory at 250 °C and 10 Pa, so the sort can change along the series. A product can fall back until its by-product leaves, or until a further step uses it up, which is assumed to take a second. An H atom that splits off an arriving molecule on a metal is assumed not to return. The layer is one packing in a small periodic cell, on an ideal slab, and a missing molecule repeats in every cell. A real layer has a range of gaps, and boundaries and dirt, and can spread aside to make room. A co-reactant can also change it, as by hydrolysing a silane's remaining ligands. So these numbers don't say whether a real film grows. No barrier in a layer has been checked against a measurement. Forty cases on layers were searched again, from another seed and with twice the effort. In r²SCAN+rVV10, 76 bound states moved by 0.06 eV on average (5% of the binding), and three were lower by 0.2 to 0.9 eV. 126 reactions' tops moved by 0.15 eV (13% of their mean distance from the gas's level): 12 were lower by 0.2 to 1.3 eV, and 14 higher by 0.2 to 1.0. So the fastest rate at 250 °C moved over a hundredfold on 17 of 75 faces. Both searches share their potentials and their rules for sites, and can miss the same path. These are calculated steps on ideal slabs, and no forecast of whether or where a film grows, even where the methods agree. A rule that we built on such steps called 22 of 50 published cases of selective deposition rightly (44%), where always saying “no selectivity” gets 25."], "members": [{"member": "AcOH [acetic acid]", "r²SCAN+rVV10": -0.66, "rev-vdW-DF2": -0.54, "optB88-vdW": -0.95, "HSE06-D3(BJ)": -0.74}]}, {"quantity": "the energy of the fastest reaction's top on the layer with one molecule missing, from the reactants, in eV", "methods_and_checks": ["Plane-wave PAW DFT on slabs in the DFT code. Learned potentials proposed the structures, r²SCAN+rVV10 converged them, and any other method is a single point on those. Energies have no zero-point terms. Each member has the fastest of its searched reactions, by transition-state theory at 250 °C and 10 Pa, so the sort can change along the series. A product can fall back until its by-product leaves, or until a further step uses it up, which is assumed to take a second. An H atom that splits off an arriving molecule on a metal is assumed not to return. The layer is one packing in a small periodic cell, on an ideal slab, and a missing molecule repeats in every cell. A real layer has a range of gaps, and boundaries and dirt, and can spread aside to make room. A co-reactant can also change it, as by hydrolysing a silane's remaining ligands. So these numbers don't say whether a real film grows. No barrier in a layer has been checked against a measurement. Forty cases on layers were searched again, from another seed and with twice the effort. In r²SCAN+rVV10, 76 bound states moved by 0.06 eV on average (5% of the binding), and three were lower by 0.2 to 0.9 eV. 126 reactions' tops moved by 0.15 eV (13% of their mean distance from the gas's level): 12 were lower by 0.2 to 1.3 eV, and 14 higher by 0.2 to 1.0. So the fastest rate at 250 °C moved over a hundredfold on 17 of 75 faces. Both searches share their potentials and their rules for sites, and can miss the same path. These are calculated steps on ideal slabs, and no forecast of whether or where a film grows, even where the methods agree. A rule that we built on such steps called 22 of 50 published cases of selective deposition rightly (44%), where always saying “no selectivity” gets 25."], "members": []}]}